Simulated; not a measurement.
{"material": "amorphous As₃₅Si₉Te₄₁.₄Se₁₄.₆", "family": "chalcogenide glasses", "design": {"Ge": 0, "As": 35, "Sb": 0, "Si": 9, "Ga": 0, "chalcogens": {"Te": 74, "Se": 26}}, "nominal_atomic_percent": {"As": 35, "Si": 9, "Te": 41.44, "Se": 14.56}, "method": "One small cell of this glass, which a learned potential quenched from the melt. r²SCAN-D3 in the DFT code relaxed the atoms without spin, in a cell whose volume the potential had set, and HSE06 was run on the result. A gap lies between a cell's highest filled and lowest empty levels at Γ. The gap without tail states leaves about four orbitals per hundred atoms out of each band. The formation energy is from the elements' crystals, with no correction. The quench is many orders of magnitude faster than any real melt's, and the glass has no hydrogen or pores, so a deposited film may be denser or lighter. This composition may crystallise or unmix when it is really melted. In tests r²SCAN-D3 lowered the potential's resting cells by 20 to 75 meV/atom, so the potential's structures are approximate.", "check_against_measurements": "None of these values has been checked against measurements.", "atoms_in_the_cell": {"As": 28, "Se": 12, "Si": 7, "Te": 34}, "shows_crystalline_order": false, "formation_energy_ev_per_atom": 0.02, "r2scan_gap_ev": 0.632, "r2scan_gap_without_tail_states_ev": 1.262, "hse06_gap_ev": 0.97, "hse06_gap_without_tail_states_ev": 1.663, "relaxation": {"converged": true, "steps": 18, "energy_change_ev": -2.306, "largest_force_left_ev_per_angstrom": 0.052}, "structure_from_the_learned_potential": {"cubic_cell_side_angstrom": 13.833, "positions_angstrom": {"As": [[10.717, 0.005, 6.628], [9.002, 5.356, 1.107], [12.142, 3.058, 8.46], [5.171, 5.56, 12.124], [6.606, 5.844, 1.514], [13.439, 5.194, 8.13], [5.938, 1.316, 1.979], [5.54, 9.591, 2.37], [2.323, 12.24, 5.245], [13.427, 4.56, 4.75], [6.345, 7.371, 13.415], [4.571, 3.316, 2.84], [0.877, 8.85, 10.085], [8.062, 0.307, 3.213], [3.211, 1.557, 13.33], [3.995, 13.694, 1.202], [4.295, 7.068, 10.361], [3.485, 8.891, 7.434], [9.159, 8.201, 8.723], [8.394, 1.543, 8.971], [10.39, 0.024, 9.126], [9.638, 1.794, 1.968], [3.59, 9.236, 3.892], [1.472, 12.36, 8.808], [13.285, 3.944, 11.945], [4.31, 10.611, 5.849], [12.864, 4.112, 2.285], [8.971, 8.162, 3.768]], "Se": [[1.823, 11.11, 13.358], [3.028, 0.239, 11.262], [9.497, 7.958, 11.143], [12.052, 6.549, 4.798], [12.631, 9.474, 13.087], [5.295, 12.317, 13.538], [4.422, 8.433, 0.558], [2.139, 11.033, 3.168], [0.848, 1.424, 0.103], [13.408, 12.158, 10.381], [4.405, 10.597, 10.584], [5.505, 3.38, 5.059]], "Si": [[1.092, 3.071, 1.669], [9.253, 10.577, 3.69], [11.742, 6.531, 7.063], [3.517, 12.026, 12.132], [0.334, 10.481, 11.725], [6.73, 7.623, 3.109], [2.596, 10.251, 9.214]], "Te": [[10.506, 10.235, 11.723], [11.552, 8.923, 7.862], [9.424, 5.739, 7.675], [12.139, 12.485, 1.631], [9.035, 2.011, 6.45], [0.317, 11.315, 6.681], [13.683, 6.326, 1.118], [1.994, 5.682, 4.903], [8.156, 0.226, 12.51], [7.309, 4.835, 10.805], [6.948, 2.463, 13.666], [6.571, 13.449, 8.814], [4.18, 0.938, 7.916], [11.877, 0.967, 3.113], [1.263, 8.07, 6.239], [2.37, 2.024, 3.569], [10.884, 0.695, 12.622], [6.867, 9.143, 6.333], [6.115, 4.394, 8.324], [11.815, 10.689, 3.684], [5.285, 0.81, 5.421], [3.494, 5.065, 8.87], [10.698, 3.387, 12.094], [13.031, 1.353, 6.676], [8.449, 11.536, 5.892], [2.137, 7.382, 11.792], [12.63, 6.046, 10.469], [0.153, 2.214, 10.108], [5.731, 6.679, 5.231], [8.925, 11.693, 9.439], [10.03, 7.751, 1.436], [2.311, 5.093, 0.734], [9.231, 3.99, 3.367], [8.282, 11.934, 1.782]]}}, "structure_relaxed_by_dft": {"cubic_cell_side_angstrom": 13.833, "positions_angstrom": {"As": [[11.14, 13.767, 6.96], [8.96, 5.379, 1.097], [12.319, 3.062, 8.625], [5.106, 5.747, 12.241], [6.593, 6.035, 1.38], [13.283, 5.318, 8.192], [5.978, 1.236, 1.78], [5.436, 9.621, 2.396], [2.02, 12.003, 5.106], [13.531, 4.478, 4.726], [6.286, 7.645, 13.348], [4.827, 3.103, 3.09], [0.635, 8.976, 10.147], [7.779, 0.28, 3.284], [3.288, 1.515, 13.379], [4.074, 13.54, 1.203], [4.052, 6.87, 10.278], [3.243, 8.822, 7.376], [8.728, 7.943, 7.935], [8.54, 1.303, 9.154], [10.736, 0.099, 9.451], [9.391, 1.834, 2.152], [3.5, 9.063, 3.872], [1.494, 12.328, 8.463], [13.32, 4.31, 11.987], [4.027, 10.587, 5.798], [13.002, 4.233, 2.267], [8.924, 8.23, 3.808]], "Se": [[1.86, 11.214, 13.246], [3.281, 0.338, 11.306], [8.025, 8.525, 10.035], [12.096, 6.415, 4.716], [12.306, 10.767, 13.014], [5.364, 12.168, 13.502], [4.292, 8.544, 0.53], [1.928, 10.794, 3.067], [0.875, 1.569, 0.046], [13.745, 12.597, 10.252], [4.346, 10.605, 10.371], [5.766, 2.67, 5.221]], "Si": [[1.244, 3.215, 1.625], [9.384, 10.618, 3.717], [11.524, 6.312, 6.914], [3.626, 11.997, 12.047], [0.268, 10.803, 11.628], [6.684, 7.682, 3.101], [2.398, 10.216, 9.148]], "Te": [[10.347, 9.727, 11.587], [11.184, 8.748, 7.484], [9.209, 5.332, 7.349], [12.596, 12.882, 2.269], [9.287, 1.807, 6.619], [13.796, 11.161, 6.62], [0.023, 6.537, 1.295], [2.028, 5.673, 4.995], [8.479, 0.515, 12.41], [7.304, 4.839, 11.078], [6.842, 2.535, 13.301], [7.011, 12.984, 9.093], [4.661, 0.461, 8.27], [11.54, 1.169, 3.627], [1.008, 8.104, 6.169], [2.468, 1.955, 3.472], [11.111, 1.014, 13.152], [6.998, 9.152, 6.128], [6.176, 4.644, 8.525], [11.934, 10.496, 3.534], [5.034, 0.203, 5.598], [3.526, 4.505, 9.231], [10.856, 3.512, 11.876], [13.38, 1.347, 6.951], [8.592, 11.58, 5.909], [1.894, 7.269, 11.724], [12.175, 6.175, 10.449], [0.443, 2.586, 10.249], [5.727, 6.578, 5.161], [9.863, 11.447, 9.386], [10.225, 7.62, 1.495], [2.537, 5.269, 0.912], [8.892, 4.093, 3.413], [8.554, 12.069, 1.796]]}}, "run_times": ["a learned potential's quench at 0.5 K/ps in LAMMPS, 4 melts to a run, 4 runs (399 to 401 atoms): 4,662 to 5,001 s each on 4 vCPUs (Intel Xeon).", "a learned potential's quench of 6 small cells in LAMMPS (80 atoms): 277 s on 4 vCPUs (AMD EPYC).", "r²SCAN-D3 relaxation, 6 runs (79 to 81 atoms): 178 to 481 s each on 16 vCPUs (AMD EPYC).", "r²SCAN-D3 single point, 6 runs (79 to 81 atoms): 10 to 14 s each on 16 vCPUs (AMD EPYC).", "HSE06 single point, 6 runs (79 to 81 atoms): 43 to 75 s each on 16 vCPUs (AMD EPYC, Intel Xeon)."]}